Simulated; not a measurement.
{"series": "The midpoint of the slip by 1/3[1 -1 0 0] on (0 0 0 1) in hcp Ti(1−x)Al(x)", "what_changes": "the composition", "about": "These values are gathered from the members' own records, and the series may have further members that aren't given here. A pair of members is compared in the methods that have both. The methods disagree on it if two put it in opposite orders, each by more than any stated margin, and it's otherwise too close to tell if one is within that margin. Signs are counted likewise. A percentage is null where the mean size is within the margin. Agreement between methods doesn't show that they're right.", "quantities": [{"quantity": "the fault's energy, in mJ/m²", "methods_and_checks": ["r²SCAN relaxed a member in the DFT code, with plane waves and PAW, and any other functional is a single point on that structure, scaled to its own volume but for HSE06 and TASK. The energy of slip hasn't been checked against measurements."], "members": [{"member": "x = 0", "note": "For 1 of the structures r²SCAN's search found a state with moments on most atoms of an element, of up to 0.5 μB, and up to 2.9 meV an atom lower. The host isn't a magnet, so that was taken as the functional's error, and the state without spin is given.", "r2SCAN": 427.0, "PBEsol": 342.0, "RPBE": 351.0}, {"member": "x = 0.083", "note": "Its 3 quasirandom cells span 1.4 mJ/m². For 18 of the structures r²SCAN's search found a state with moments on most atoms of an element, of up to 0.8 μB, and up to 1.8 meV an atom lower. The host isn't a magnet, so that was taken as the functional's error, and the state without spin is given.", "r2SCAN": 339.0, "PBEsol": 281.0, "RPBE": 285.0}, {"member": "x = 0.167", "note": "Its 3 quasirandom cells span 37.4 mJ/m². For 12 of the structures r²SCAN's search found a state with moments on most atoms of an element, of up to 0.9 μB, and up to 2.8 meV an atom lower. The host isn't a magnet, so that was taken as the functional's error, and the state without spin is given. Other structures kept more local moments, so their energies may be too low against these. r²SCAN gave atoms moments of up to 0.93 μB, though the host isn't a magnet. It tends to overstate metals' magnetism.", "r2SCAN": 292.0, "PBEsol": 291.0, "RPBE": 294.0}], "agreement": {"margin": 3.0, "all methods": {"on_each_member's_sign": {"agree": 3, "disagree": 0}, "on_each_pair's_order": {"agree": 2, "disagree": 1}}, "PBEsol against r2SCAN": {"on_each_member's_sign": {"agree": 3, "disagree": 0}, "on_each_pair's_order": {"agree": 2, "disagree": 1}, "mean_difference": -48.0, "mean_absolute_difference_as_percent_of_the_mean_size": 13.6, "mean_absolute_difference_in_changes_between_members_as_percent_of_their_mean_size": 62.2}, "RPBE against r2SCAN": {"on_each_member's_sign": {"agree": 3, "disagree": 0}, "on_each_pair's_order": {"agree": 2, "disagree": 1}, "mean_difference": -42.7, "mean_absolute_difference_as_percent_of_the_mean_size": 12.5, "mean_absolute_difference_in_changes_between_members_as_percent_of_their_mean_size": 57.8}}}]}